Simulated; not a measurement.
{"formula": "FrKPo4", "space_group": "P4/mmm", "property": "orbital make-up of the electronic states", "method": {"name": "r²SCAN+rVV10, with Löwdin's projections of the states", "program": "our DFT code", "known_error": "In our tests on 61 crystals, our DFT code and VASP agreed within 0.05 eV on a centre and 1 point on a share nine times in ten, but another choice of orbitals often changes a share by 10 to 60% of itself, and typically moves a centre by 0.1 eV, or by 0.3 for an early metal's d and 0.7 for a metal's p."}, "notes": ["Our DFT code projects the states on free atoms' orbitals, made orthogonal by Löwdin's method, and our own script averages over energy, so counts and shares are approximate.", "A shell's centre is the mean energy of the middle 80% of its filled states, over all its element's atoms, and its marks are the means around their 10% and 90% points. Its count includes its share of the bonds, so a formally empty shell has one too.", "Energies are from the Fermi level, and states are counted down to −17 eV. A shell may have gaps between its marks, so its centre is a mean and needn't be a level. Weight in a distant band can pull a mark far out, and the centre too.", "Densities of states are of both spins, and are converged to about 5%, except beside narrow peaks and in dips. Those at the Fermi level are averaged over about 0.1 eV, so beside a steep edge they take in its tail.", "The empty d shells of Fr and K aren't projected on, though those of Ca, Sr and Ba are. So the other atoms' figures take in part of that weight, and can read up to about a fifth higher than they would beside one of those three.", "The rest of the states lies in shells that aren't named, such as most elements' outer s, or in no orbital, as between the atoms. Most metals' empty p shells aren't projected on, so their neighbours' counts and shares take in part of that weight.", "These states are calculated without spin–orbit coupling, which would split Po 6p.", "The remaining notes are on the crystal's structure and ground state.", "Nearly all the compounds of Fr and Po from which the hull is built are copies of like elements' compounds, so a missing competing phase is likelier than usual."], "structure": {"cell": {"a": 4.687, "c": 12.232}, "sites": [["Fr", "1a", 0, 0, 0], ["K", "1d", 0.5, 0.5, 0.5], ["Po", "4i", 0, 0.5, 0.2681]], "relaxed_in": "r²SCAN+rVV10", "starting_structure": "a guess, made by putting other elements into another crystal's structure, with its cell estimated from like compounds, by learned potentials and a fit to DFT's volumes"}, "values": {"filled_shells": {"K 3p": {"electrons_per_atom": 6.0, "centre_eV": -14.58, "lower_mark_eV": -14.6, "upper_mark_eV": -14.4}, "Po 6p": {"electrons_per_atom": 4.4, "centre_eV": -2.31, "lower_mark_eV": -4.5, "upper_mark_eV": -0.6}}, "states_at_the_fermi_level_per_eV_per_atom": 0.32, "mean_states_per_eV_per_atom_in_ranges_from_the_fermi_level": {"−1.5 to 0 eV": 0.6, "−0.3 to 0 eV": 0.4, "0 to 0.3 eV": 0.27, "0 to 1.5 eV": 0.27}, "shares_at_the_fermi_level_percent": {"Po 6p": 93, "the rest": 7}, "states_at_the_fermi_level_per_eV_per_atom_of_its_element": {"Po 6p": 0.45}}, "ground_state": {"method": "r²SCAN+rVV10", "program": "our DFT code", "energy_above_hull_meV_per_atom": 46, "magnetic_order": "none"}, "notes_on_the_results": {"notes": ["Within 1.5 eV of the Fermi level the density of states, per eV and atom and averaged over about 0.1 eV, is highest (0.97) at the lower end of that range. Within 1.5 eV of the Fermi level it is lowest (0.25) at +0.35 eV.", "The remaining notes are on the crystal's structure and ground state.", "Spin–orbit coupling takes the ground state's density of states at the Fermi level from 0.32 to 0.39 per eV per atom."]}, "run_times": {"this_property": ["Our DFT code, r²SCAN+rVV10 single point with density of states (6 atoms, 192 k-points, 1,176-point k-mesh for the density of states): 25 s on 16 vCPUs (Intel Xeon)."]}}